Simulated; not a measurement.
{"property": "local vibrational modes of a defect", "host": "silicon", "formula": "Si", "defect": "Pt on a site of Si paired with an interstitial O", "symbol": "Pt_Si–O_i", "charge": "0", "space_group_of_the_host": "Fd-3m", "series": ["Local modes of an interstitial O paired with another defect, in silicon", "Local modes of Pt_Si–O_i in silicon, by charge", "Local modes of Pt_Si–O_i(0) across hosts"], "method": "Every value is calculated by DFT, and not measured, in the plane-wave PAW program VASP 6.6.1, and is in the meta-GGA r²SCAN unless it's under another method's name. The cell has 216 sites, on the lattice of r²SCAN in our DFT code, with one mean-value k-point, a cutoff of 500 eV and the PAW files O_GW_new, Pt_sv_GW and Si. Each run began with a rough one in PBEsol. The form and spin that it starts from were the lowest at this charge in HSE06, in a search of many sites, shapes and spins in our DFT code, on an earlier build, in which this charge is stable for some Fermi levels. That leaves out states whose carrier spreads into the host's bands. Such a search misses a lower form in about 4% of cases. r²SCAN relaxed that start, and moved the light atom (O#1) by ±0.02 Å along three axes. The other force constants began as the perfect supercell's in r²SCAN, with guessed springs for new bonds. Those that a local mode needs were then calculated, by further moves along it, until at least 95% of it lay along calculated moves. That analysis is by our own code. To compare methods, r²SCAN, the screened hybrid HSE06 and the GGAs PBEsol and RPBE were each set to relax the defect in a cell of 64 sites with one k-point, and to move it there along the highest of those modes, up to three (only the highest of a degenerate set), allowing for a small change in their shape. All keep that one lattice. Each method's own would change its values. There is no dispersion term, spin–orbit coupling, temperature or zero-point expansion of the lattice.", "lab_check": "For modes of heavier atoms, r²SCAN passed a check against 45 measured lines in semiconductors, with none in an oxide. It found no mode for one. Its harmonic values of the rest were 2.0% off on average and 9% at worst, and its changes between defects in one host were 8% off, with the right sign in 269 of the 270 that were over 3%. HSE06 was about 2% off, and PBEsol and RPBE 3 to 4% too low. Over both H and heavier atoms, 45 isotope shifts were 4.6% off. Most of the measured lines were read in abstracts, reviews and tables, and no mode in a gap of the host's bands was among them.", "known_error": "In four defects in silicon, a 2×2×2 k-mesh changed the local modes in this cell by at most 1.3%. But it changed the two of H beside Pt by 6% and 25%, and H beside Ag didn't converge on it, so a defect with a deep level and a soft bond can be much further off. Harder PAW files at 950 eV changed 115 defects' modes by 0.5% on average and 7% at most. Moving every atom changed three defects' by at most 0.2%. A mode near a band's edge can count as local in one cell and not in another, and one can be missed if it's weakly localised, above all in a gap, or if it lies mostly on a displaced neighbour. Under 1,000 cm⁻¹ HSE06's values, which come from its forces, are now and then rough. ", "definitions": "A local mode here lies outside the perfect crystal's phonon bands (over 1% above their top, or in a gap and 2.5% clear of them), and has at least 30% of its kinetic energy on the light atoms and their neighbours. The defect's other atoms may have modes of their own, which are given apart, and only where they were calculated and lie over 2% above the bands. The point group is that of the atoms within about 3 Å of the defect, to 0.05 Å. Modes that it makes degenerate are given as one, at their mean, since the cell's shape and its k-points can split them, and can lower the point group too. Wavenumbers are harmonic unless they're called anharmonic, and are for each element's commonest isotope. Whether a mode shows in infrared absorption or Raman scattering isn't calculated. A light atom's force constants and own wavenumbers are with every other atom held, along its three principal axes, and aren't lines of a spectrum. Its quartiles are those of the wavenumbers among which its kinetic energy along that axis is shared once all atoms move. Inside the host's bands these are rough, since they rest mostly on the perfect crystal's force constants, and are no sharp lines. A small v is a vacancy.", "structure_in_r²SCAN": {"shape": "One Pt lies on a 4-fold site of Si, with 4 Si at 2.31 to 2.35 Å and 1 O at 2.99 Å. One O lies between the sites, with 2 Si at 1.62 Å. Those two atoms are 2.99 Å apart. Of the host's other atoms, these have drawn apart: Si–Si from 2.36 to 3.23 Å.", "point_group": "Cs", "atoms_Å": {"O#1": "0.000 0.000 0.000", "Si#2": "0.975 0.984 0.838", "Si#3": "-0.893 -0.887 -1.022", "Pt#4": "-2.081 -2.063 0.574"}, "largest_force_left_eV/Å": 0.009}, "electrons_in_r²SCAN": {"net_spin_μB": 0, "least_gap_within_one_spin_at_the_k_point_eV": 0.67, "energies_of_other_net_spins_above_it_unrelaxed_with_64_sites_and_one_k_point_eV": {"2 μB": 0.6}}, "top_of_the_host's_phonon_bands_in_r²SCAN": "519 cm⁻¹, from the force constants of a perfect cell of 216 sites.", "local_modes": [{"r²SCAN_wavenumber_cm⁻¹": 1111, "degeneracy": 1, "lies": "114% above the host's phonon bands", "motion": "O#1 moves to and fro between Si#2 and Si#3, lengthening one distance as it shortens the other: an asymmetric stretch.", "shares_of_its_kinetic_energy": {"O#1": 0.81, "Si#2": 0.1, "Si#3": 0.09}, "moves_for_a_longest_of_1": {"O#1": "-0.58 -0.58 -0.58", "Si#2": "0.16 0.16 0.14", "Si#3": "0.14 0.14 0.17"}, "changes_of_bonds_with_those_moves": {"O#1–Si#2": 1.26, "O#1–Si#3": -1.25}, "direction_of_O#1's_move": "0° from a ⟨111⟩ direction", "isotopes_in_r²SCAN": [{"change": "¹⁸O in place of ¹⁶O at O#1", "wavenumber_cm⁻¹": 1060, "shift_cm⁻¹": -51.1}], "by_method_with_64_sites_and_one_k_point_cm⁻¹": {"r²SCAN": 1099, "HSE06": 1102, "PBEsol": 1066, "RPBE": 1057}, "methods'_range_as_%_of_their_mean": 4.2}, {"r²SCAN_wavenumber_cm⁻¹": 601, "degeneracy": 1, "lies": "16% above the host's phonon bands", "motion": "It's mostly a motion of other atoms, with under a tenth of its kinetic energy on O#1.", "shares_of_its_kinetic_energy": {"Si#2": 0.5, "Si#3": 0.46}, "moves_for_a_longest_of_1": {"O#1": "-0.04 -0.05 0.16", "Si#2": "0.59 0.62 0.52", "Si#3": "-0.52 -0.50 -0.63"}, "changes_of_bonds_with_those_moves": {"O#1–Si#2": 0.97, "O#1–Si#3": 1.01}, "by_method_with_64_sites_and_one_k_point_cm⁻¹": {"r²SCAN": 596, "HSE06": 601, "PBEsol": 571, "RPBE": 569}, "methods'_range_as_%_of_their_mean": 5.5}], "light_atoms_in_r²SCAN": [{"atom": "O#1", "neighbours_Å": {"Si#2": 1.619, "Si#3": 1.621}, "angle_between_them_°": 172, "principal_axes": [{"axis": "-0.58 -0.58 -0.58", "force_constant_eV/Å²": 59.2, "own_wavenumber_cm⁻¹": 1003, "quartiles_cm⁻¹": [1110, 1110, 1110]}, {"axis": "-0.40 -0.41 0.82", "force_constant_eV/Å²": 1.69, "own_wavenumber_cm⁻¹": 170, "quartiles_cm⁻¹": [90, 130, 190]}, {"axis": "-0.71 0.70 0.00", "force_constant_eV/Å²": 1.12, "own_wavenumber_cm⁻¹": 138, "quartiles_cm⁻¹": [50, 50, 180]}]}], "bonds_by_method_with_64_sites_and_one_k_point_Å": {"mean from O#1 to Si#2 and Si#3": {"r²SCAN": 1.626, "HSE06": 1.625, "PBEsol": 1.638, "RPBE": 1.643}}, "host_crystal": {"primitive_cell_Å": ["0.0000 2.7221 -2.7221", "-2.7221 -2.7221 0.0000", "0.0000 2.7221 2.7221"], "supercell_matrices": {"216 sites": [[-3, -6, -3], [-3, 0, 3], [-3, 0, -3]], "64 sites": [[-2, -4, -2], [-2, 0, 2], [-2, 0, -2]]}}, "run_times": ["r²SCAN relaxation, force constants and local modes, in VASP, in the main cell (217 atoms): 3,983 s on 32 vCPUs (AMD EPYC).", "r²SCAN relaxation and displacements, in VASP, in the small cell (65 atoms): 442 s on 16 vCPUs (AMD EPYC).", "HSE06 relaxation and displacements, in VASP, in the small cell (65 atoms): 737 s on 16 vCPUs (AMD EPYC).", "PBEsol relaxation and displacements, in VASP, in the small cell (65 atoms): 174 s on 16 vCPUs (AMD EPYC).", "RPBE relaxation and displacements, in VASP, in the small cell (65 atoms): 164 s on 16 vCPUs (AMD EPYC).", "r²SCAN single point at another spin, in VASP, in the small cell (65 atoms): 102 s on 16 vCPUs (AMD EPYC)."]}